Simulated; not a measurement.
{"material": "C2/m MgMoO₄(110) on P-4m2 Si₃Ge(210) [diamond structure (310)]", "family": "junctions of semiconductors and insulators", "design": {"substrate": "Si3Ge", "film": "MgMoO4", "fit": 1}, "method": "One abrupt interface between two stoichiometric slabs in vacuum, at 0 K, with the film strained to the substrate. Indices are on the axes of each space group's standard setting. Each crystal was relaxed beforehand in r²SCAN+rVV10 in VASP. The learned potential PET-MAD ranked its faces and endings, and with D3 chose the arrangement, and but for magnetic metals and some other magnets set the film's thinning and inner displacements and each slab's far face, which DFT holds as they are. r²SCAN+rVV10 in our DFT code (PAW, 480 eV, dipole correction) relaxed up to 6 Å on each side of the interface, and the same atoms of each slab alone, for up to three pairs of endings. The values are those of the pair with the highest work of separation less the cost of its two cuts, which is the potential's less what the bare slabs gain in DFT. Band edges are those of the unstrained bulk crystals in HSE06, plus any spin–orbit shift from r²SCAN in VASP, lined up by the atoms' potentials in each slab's middle, and followed to the interface along any field there.", "check_against_measurements": {"summary": "The valence offsets were compared with published measurements on 103 pairs, whatever face was measured, and the conduction offsets on 40, many of them derived from measured gaps. They were 0.91 and 0.93 eV off (root mean square). Half of the valence offsets were within 0.38 eV, but 19 missed by over 1 eV, and the worst by 3.9 eV. Sorted afterwards, those with a face that is said to be made neutral by a partly filled plane, or with a warning of a field, did no better than predicting no change, and those with a gap of over 6 eV were about 1.2 eV off. The work and the dipole are unchecked. About a fifth of the library was added after this comparison: most of its magnets, ordered alloys and semimetals, every crystal of over 24 atoms, and those with Pr, Nd or a noble gas.", "properties": {"valence offset": {"bar": "missed, with a mean error in a change of 0.92 eV, against a bar of 0.35 and 1.76 for predicting no change", "least_change_taken_as_resolved": "0.95 eV"}, "conduction offset": {"bar": "missed, with a mean error in a change of 0.70 eV, against a bar of 0.35 and 1.42 for predicting no change", "least_change_taken_as_resolved": "0.95 eV"}}}, "warnings": ["Under this face, Si₃Ge's ordered cell has planes with unlike shares of Si and Ge, where a random alloy's are alike. So its bare levels and the values belong to this ordering and ending, and needn't be the alloy's.", "Si₃Ge is a small ordered cell, which stands for a crystal whose mixed atoms are usually disordered. Its gap and band edges may differ from a random one's by a few tenths of an eV.", "Nothing tests how far the two crystals would react in time, or whether this interface could be grown. Other faces, endings or oxygen contents can give very different values."], "caution": "Some of these results are doubtful; see the notes after them.", "substrate": {"formula": "Si3Ge", "space_group": "P-4m2", "lattice_lengths_A": [3.868, 3.868, 5.496], "face": "(210)", "cells_in_the_ending": 1, "outer_planes_before_relaxing": "Si, SiGe at 0.9 Å, Si₂ at 1.7 Å, SiGe at 2.6 Å (the cut goes through a plane of Si₂, and leaves it partly filled, with Si)", "on_the_relaxed_bare_face": "each element's outermost atom lies at a depth of 0.0 Å for Ge and 0.2 Å for Si", "hse06_gap_eV": 0.82, "r2scan_rvv10_gap_without_spin_orbit_coupling_eV": 0.47, "spin_orbit_coupling_included": true, "bare_ionisation_energy_eV": 5.24, "bare_electron_affinity_eV": 4.42}, "film": {"formula": "MgMoO4", "space_group": "C2/m", "lattice_lengths_A": [10.24, 9.211, 7.018], "face": "(110)", "cells_in_the_ending": 1, "outer_planes_before_relaxing": "O₂, Mg₂O₄ at 0.6 Å, Mo₂ at 1.0 Å, O₃ at 2.6 Å", "on_the_relaxed_bare_face": "each element's outermost atom lies at a depth of 0.0 Å for O, 0.5 Å for Mg and 0.8 Å for Mo", "note": "The lattice lengths are the unstrained crystal's, and the bare levels the strained film's.", "hse06_gap_eV": 5.12, "r2scan_rvv10_gap_without_spin_orbit_coupling_eV": 4.03, "spin_orbit_coupling_included": true, "bare_ionisation_energy_eV": 7.99, "bare_electron_affinity_eV": 2.87}, "fit": "2 cells of MgMoO₄(110) on 2 of Si₃Ge(210), with [1-12] along [1-20], in 95.1 Å² and 260 atoms; the film is strained by +1.6% and −0.8% in the plane and +0.1% along its normal", "values": {"valence_offset_eV": -3.67, "conduction_offset_eV": 0.62, "work_of_separation_J_per_m2": 0.66, "shortest_distance_across_A": 1.74, "interface_dipole_eV": -0.92, "alignment": "straddling (type I), with the lower conduction edge in Si₃Ge and the higher valence edge in Si₃Ge"}, "standard_errors": {}, "definitions": {"valence_offset_eV": "The film's valence edge less the substrate's.", "conduction_offset_eV": "The film's conduction edge less the substrate's.", "work_of_separation_J_per_m2": "The energy to part the interface into two relaxed slabs, with the film still strained.", "shortest_distance_across_A": "The shortest distance between an atom of the substrate and one of the film.", "interface_dipole_eV": "How far joining raises the film's levels against the substrate's, from where a common vacuum level puts them."}, "search": ["the learned potential PET-MAD, with D3's dispersion, relaxed 32 placings, and has a work of separation of 0.69 J/m² for this one", "Si₃Ge ends, before relaxing and in one cell of its face, in Si, SiGe at 0.9 Å, Si₂ at 1.7 Å, SiGe at 2.6 Å (the cut goes through a plane of Si₂, and leaves it partly filled, with Si)", "MgMoO₄ ends, before relaxing and in one cell of its face, in O₂, Mg₂O₄ at 0.6 Å, Mo₂ at 1.0 Å, O₃ at 2.6 Å", "Si₃Ge's indices are on its ordered cell's axes, and its (210) is the (310) face of its parent diamond structure", "the far face of Si₃Ge, away from the interface, is capped with hydrogen, which the count of atoms includes"], "other_endings": [], "bonding": "shortest distance across 1.74 Å (O–Si, the film's atom first); contacts within 1.17 times their covalent radii and 0.7 Å of both atoms' shortest: O–Si 2.1 per nm² at 1.74 Å, Mg–Si 2.1 per nm² at 2.71–2.79 Å, Mg–Ge 2.1 per nm² at 2.74–2.83 Å", "structure": {"cell_A": [[0.0, 8.649, 0.0], [-10.992, 0.0, 0.0], [0.0, 0.0, 57.6]], "symbols": "Si Ge Si Si Si Ge Si Si Si Ge Si Si Si Ge Si Si Si Ge Si Si Si Ge Si Si Si Ge Si Si Si Ge Si Si Si Ge Si Si Si Ge Si Si Si Ge Si Si Si Ge Si Si Si Ge Si Si H H H H H H Si Ge Si Si Si Ge Si Si Si Ge Si Si Si Ge Si Si Si Ge Si Si Si Ge Si Si Si Ge Si Si Si Ge Si Si Si Ge Si Si Si Ge Si Si Si Ge Si Si Si Ge Si Si Si Ge Si Si H H H H H H O O Mg O O Mg O O Mo Mo O O O O Mo Mo O O Mg O O Mg O O O O Mg O O Mg O O Mo Mo O O O O Mo Mo O O Mg O O Mg O O O O Mg O O Mg O O Mo Mo O O O O Mo Mo O O Mg O O Mg O O O O Mg O O Mg O O Mo Mo O O O O Mo Mo O O Mg O O Mg O O O O Mg O O Mg O O Mo Mo O O O O Mo Mo O O Mg O O Mg O O O O Mg O O Mg O O Mo Mo O O O O Mo Mo O O Mg O O Mg O O", "substrate_atoms": 116, "positions_from_the_learned_potential_A": [[-2.5, 4.6, 8.07], [-5.39, 1.83, 8.93], [-4.1, 6.06, 8.97], [-2.81, 7.75, 9.89], [-1.4, 3.45, 9.8], [-5.5, 5.16, 10.68], [-4.1, 0.88, 10.69], [-2.75, 2.6, 11.54], [-1.4, 6.9, 11.56], [-5.51, 0.0, 12.41], [-4.08, 4.33, 12.41], [-2.74, 6.05, 13.29], [-1.41, 1.73, 13.27], [-5.5, 3.46, 14.14], [-4.09, 7.78, 14.14], [-2.75, 0.86, 15.01], [-1.4, 5.19, 15.01], [-5.5, 6.92, 15.87], [-4.09, 2.59, 15.87], [-2.75, 4.32, 16.74], [-1.4, 0.0, 16.74], [-5.5, 1.73, 17.6], [-4.09, 6.05, 17.6], [-2.75, 7.78, 18.47], [-1.4, 3.46, 18.47], [-5.5, 5.19, 19.33], [-4.09, 0.86, 19.33], [-2.75, 2.59, 20.2], [-1.4, 6.92, 20.2], [-5.5, 0.0, 21.06], [-4.09, 4.32, 21.06], [-2.75, 6.05, 21.93], [-1.4, 1.73, 21.93], [-5.5, 3.46, 22.79], [-4.09, 7.78, 22.79], [-2.75, 0.86, 23.66], [-1.4, 5.19, 23.66], [-5.5, 6.92, 24.52], [-4.09, 2.59, 24.52], [-2.77, 4.33, 25.35], [-1.37, 0.03, 25.37], [-5.47, 1.75, 26.3], [-4.1, 6.02, 26.28], [-2.73, 7.77, 27.05], [-1.46, 3.53, 27.1], [-5.52, 5.13, 28.06], [-4.0, 0.84, 27.99], [-2.73, 2.64, 28.87], [-1.12, 7.23, 28.61], [-5.28, 8.62, 29.82], [-4.59, 3.78, 29.82], [-0.73, 2.37, 30.18], [-1.47, 5.46, 7.43], [-3.02, 3.71, 7.0], [-6.07, 0.76, 8.08], [-4.45, 2.55, 7.97], [-4.95, 6.64, 7.89], [-1.96, 8.23, 8.77], [-8.0, 4.6, 8.07], [-10.89, 1.83, 8.93], [-9.6, 6.06, 8.97], [-8.3, 7.75, 9.89], [-6.9, 3.45, 9.8], [-0.0, 5.16, 10.68], [-9.6, 0.88, 10.69], [-8.24, 2.6, 11.54], [-6.89, 6.9, 11.56], [-0.01, 0.0, 12.41], [-9.58, 4.33, 12.41], [-8.24, 6.05, 13.29], [-6.91, 1.73, 13.27], [0.0, 3.46, 14.14], [-9.59, 7.78, 14.14], [-8.24, 0.86, 15.01], [-6.9, 5.19, 15.01], [0.0, 6.92, 15.87], [-9.59, 2.59, 15.87], [-8.24, 4.32, 16.74], [-6.9, 0.0, 16.74], [0.0, 1.73, 17.6], [-9.59, 6.05, 17.6], [-8.24, 7.78, 18.47], [-6.9, 3.46, 18.47], [0.0, 5.19, 19.33], [-9.59, 0.86, 19.33], [-8.24, 2.59, 20.2], [-6.9, 6.92, 20.2], [0.0, 0.0, 21.06], [-9.59, 4.32, 21.06], [-8.24, 6.05, 21.93], [-6.9, 1.73, 21.93], [0.0, 3.46, 22.79], [-9.59, 7.78, 22.79], [-8.24, 0.86, 23.66], [-6.9, 5.19, 23.66], [0.0, 6.92, 24.52], [-9.59, 2.59, 24.52], [-8.26, 4.33, 25.35], [-6.88, 0.03, 25.39], [-10.97, 1.76, 26.32], [-9.59, 6.03, 26.26], [-8.24, 7.77, 27.09], [-6.96, 3.48, 27.09], [-0.0, 5.21, 28.04], [-9.56, 0.79, 28.07], [-8.25, 2.61, 28.86], [-6.65, 7.13, 28.64], [-10.88, 0.06, 29.99], [-9.96, 3.94, 29.82], [-6.32, 2.12, 30.18], [-6.97, 5.46, 7.43], [-8.51, 3.71, 7.0], [-0.57, 0.76, 8.08], [-9.94, 2.55, 7.97], [-10.45, 6.64, 7.89], [-7.45, 8.23, 8.77], [-3.75, 5.63, 50.6], [-3.85, 2.79, 50.31], [-5.26, 4.36, 50.13], [-6.54, 2.74, 50.35], [-6.71, 8.61, 50.14], [-10.61, 5.51, 49.95], [-6.73, 5.78, 50.16], [-9.16, 4.04, 50.07], [-2.79, 6.87, 49.8], [-7.64, 7.19, 49.65], [-5.26, 4.61, 48.17], [-2.72, 6.47, 48.1], [-10.28, 5.45, 47.99], [-7.82, 7.27, 47.91], [-5.5, 4.67, 46.45], [-10.32, 4.96, 46.33], [-4.02, 7.77, 46.1], [-6.43, 6.05, 45.97], [-2.51, 6.35, 46.07], [-6.41, 3.25, 45.99], [-1.08, 4.76, 45.97], [-7.84, 7.48, 45.88], [-3.84, 4.76, 45.65], [-9.35, 6.18, 45.42], [-2.31, 6.28, 43.97], [-7.82, 7.7, 43.74], [-3.82, 4.97, 43.51], [-5.1, 3.39, 43.4], [-5.27, 0.58, 43.33], [-9.16, 6.11, 43.34], [-5.28, 6.4, 43.33], [-7.64, 4.68, 43.26], [-6.85, 3.15, 43.02], [-6.2, 7.8, 42.88], [-3.73, 5.2, 41.52], [-6.89, 2.66, 41.35], [-8.82, 6.11, 41.33], [-6.48, 7.89, 41.16], [-4.01, 5.28, 39.8], [-8.86, 5.61, 39.66], [-8.06, 4.09, 39.42], [-4.93, 6.69, 39.36], [-6.55, 2.65, 39.34], [-4.94, 3.86, 39.35], [-10.6, 5.37, 39.28], [-6.39, 8.11, 39.17], [-2.39, 5.39, 38.94], [-7.9, 6.81, 38.71], [-6.36, 2.58, 37.26], [-6.37, 8.33, 37.03], [-2.35, 5.57, 36.84], [-3.67, 3.99, 36.64], [-9.32, 5.45, 36.62], [-7.75, 6.74, 36.71], [-3.76, 7.02, 36.81], [-6.2, 5.34, 36.64], [-5.43, 3.81, 36.32], [-4.7, 8.34, 36.23], [-2.32, 5.9, 34.82], [-5.58, 3.46, 34.61], [-7.56, 6.64, 34.73], [-4.85, 8.24, 34.5], [-2.47, 5.73, 33.11], [-7.47, 6.56, 33.01], [-6.37, 5.27, 32.55], [-3.56, 6.92, 32.45], [-5.17, 3.57, 32.64], [-3.2, 4.13, 32.81], [-9.15, 6.26, 32.45], [-4.8, 8.47, 32.52], [-6.58, 2.17, 31.89], [-6.81, 8.16, 32.49], [-9.25, 1.3, 50.6], [-9.34, 7.12, 50.31], [-10.76, 0.03, 50.13], [-1.05, 7.06, 50.35], [-1.21, 4.28, 50.14], [-5.12, 1.19, 49.95], [-1.24, 1.46, 50.16], [-3.67, 8.37, 50.07], [-8.29, 2.55, 49.8], [-2.15, 2.87, 49.65], [-10.75, 0.28, 48.17], [-8.21, 2.15, 48.1], [-4.78, 1.13, 47.99], [-2.33, 2.95, 47.91], [-0.0, 0.34, 46.45], [-4.82, 0.64, 46.33], [-9.51, 3.44, 46.1], [-0.94, 1.72, 45.97], [-8.0, 2.02, 46.07], [-0.91, 7.57, 45.99], [-6.58, 0.43, 45.97], [-2.35, 3.16, 45.88], [-9.34, 0.43, 45.65], [-3.85, 1.85, 45.42], [-7.81, 1.95, 43.97], [-2.32, 3.37, 43.74], [-9.32, 0.65, 43.51], [-10.6, 7.71, 43.4], [-10.77, 4.9, 43.33], [-3.66, 1.78, 43.34], [-10.78, 2.07, 43.33], [-2.14, 0.35, 43.26], [-1.35, 7.47, 43.02], [-0.7, 3.48, 42.88], [-9.22, 0.87, 41.52], [-1.39, 6.98, 41.35], [-3.32, 1.78, 41.33], [-0.99, 3.56, 41.16], [-9.51, 0.96, 39.8], [-3.36, 1.29, 39.66], [-2.57, 8.41, 39.42], [-10.42, 2.36, 39.36], [-1.05, 6.97, 39.34], [-10.44, 8.18, 39.35], [-5.11, 1.05, 39.28], [-0.89, 3.79, 39.17], [-7.89, 1.06, 38.94], [-2.4, 2.48, 38.71], [-0.86, 6.91, 37.26], [-0.87, 4.01, 37.03], [-7.84, 1.25, 36.77], [-9.15, 8.34, 36.69], [-3.82, 1.17, 36.58], [-2.24, 2.4, 36.68], [-9.29, 2.66, 36.36], [-0.75, 0.99, 36.54], [-10.91, 8.12, 36.33], [-10.27, 4.08, 36.11], [-7.51, 1.3, 34.7], [-10.94, 7.64, 34.65], [-2.01, 2.42, 34.64], [-10.69, 4.29, 34.43], [-8.04, 1.6, 33.08], [-2.2, 1.91, 33.01], [-1.48, 0.34, 32.86], [-8.82, 3.15, 33.03], [-10.74, 7.68, 32.65], [-9.34, 0.5, 32.72], [-3.93, 1.64, 32.6], [-10.27, 4.52, 32.47], [-0.84, 5.92, 32.36], [-1.01, 2.8, 31.83]], "relaxed_positions_A": [[-2.5, 4.6, 8.07], [-5.39, 1.83, 8.93], [-4.1, 6.06, 8.97], [-2.81, 7.75, 9.89], [-1.4, 3.45, 9.8], [-5.5, 5.16, 10.68], [-4.1, 0.88, 10.69], [-2.75, 2.6, 11.54], [-1.4, 6.9, 11.56], [-5.51, 0.0, 12.41], [-4.08, 4.33, 12.41], [-2.74, 6.05, 13.29], [-1.41, 1.73, 13.27], [-5.5, 3.46, 14.14], [-4.09, 7.78, 14.14], [-2.75, 0.86, 15.01], [-1.4, 5.19, 15.01], [-5.5, 6.92, 15.87], [-4.09, 2.59, 15.87], [-2.75, 4.32, 16.74], [-1.4, 0.0, 16.74], [-5.5, 1.73, 17.6], [-4.09, 6.05, 17.6], [-2.75, 7.78, 18.47], [-1.4, 3.46, 18.47], [-5.5, 5.19, 19.33], [-4.09, 0.86, 19.33], [-2.75, 2.59, 20.2], [-1.4, 6.92, 20.2], [-5.5, 0.0, 21.06], [-4.09, 4.32, 21.06], [-2.75, 6.05, 21.93], [-1.4, 1.73, 21.93], [-5.5, 3.46, 22.79], [-4.09, 7.78, 22.79], [-2.75, 0.86, 23.66], [-1.4, 5.19, 23.66], [-5.5, 6.92, 24.52], [-4.09, 2.59, 24.52], [-2.77, 4.32, 25.35], [-1.35, 0.04, 25.37], [-5.47, 1.77, 26.31], [-4.11, 6.01, 26.27], [-2.75, 7.77, 27.05], [-1.46, 3.54, 27.1], [-5.51, 5.12, 28.07], [-3.98, 0.87, 27.97], [-2.76, 2.68, 28.89], [-1.06, 7.28, 28.56], [-5.23, 8.65, 29.84], [-4.57, 3.87, 29.9], [-0.75, 2.35, 30.14], [-1.47, 5.46, 7.43], [-3.02, 3.71, 7.0], [-6.07, 0.76, 8.08], [-4.45, 2.55, 7.97], [-4.95, 6.64, 7.89], [-1.96, 8.23, 8.77], [-8.0, 4.6, 8.07], [-10.89, 1.83, 8.93], [-9.6, 6.06, 8.97], [-8.3, 7.75, 9.89], [-6.9, 3.45, 9.8], [-0.0, 5.16, 10.68], [-9.6, 0.88, 10.69], [-8.24, 2.6, 11.54], [-6.89, 6.9, 11.56], [-0.01, 0.0, 12.41], [-9.58, 4.33, 12.41], [-8.24, 6.05, 13.29], [-6.91, 1.73, 13.27], [0.0, 3.46, 14.14], [-9.59, 7.78, 14.14], [-8.24, 0.86, 15.01], [-6.9, 5.19, 15.01], [0.0, 6.92, 15.87], [-9.59, 2.59, 15.87], [-8.24, 4.32, 16.74], [-6.9, 0.0, 16.74], [0.0, 1.73, 17.6], [-9.59, 6.05, 17.6], [-8.24, 7.78, 18.47], [-6.9, 3.46, 18.47], [0.0, 5.19, 19.33], [-9.59, 0.86, 19.33], [-8.24, 2.59, 20.2], [-6.9, 6.92, 20.2], [0.0, 0.0, 21.06], [-9.59, 4.32, 21.06], [-8.24, 6.05, 21.93], [-6.9, 1.73, 21.93], [0.0, 3.46, 22.79], [-9.59, 7.78, 22.79], [-8.24, 0.86, 23.66], [-6.9, 5.19, 23.66], [0.0, 6.92, 24.52], [-9.59, 2.59, 24.52], [-8.26, 4.32, 25.35], [-6.85, 0.04, 25.38], [-10.96, 1.77, 26.34], [-9.59, 6.03, 26.26], [-8.25, 7.78, 27.09], [-6.97, 3.49, 27.09], [-0.01, 5.2, 28.05], [-9.54, 0.82, 28.06], [-8.25, 2.63, 28.88], [-6.51, 7.22, 28.54], [-10.85, 0.06, 29.99], [-9.98, 3.94, 29.84], [-6.28, 2.16, 30.14], [-6.97, 5.46, 7.43], [-8.51, 3.71, 7.0], [-0.57, 0.76, 8.08], [-9.94, 2.55, 7.97], [-10.45, 6.64, 7.89], [-7.45, 8.23, 8.77], [-3.68, 5.63, 50.61], [-3.78, 2.79, 50.32], [-5.19, 4.36, 50.14], [-6.47, 2.74, 50.36], [-6.64, 8.61, 50.15], [-10.54, 5.51, 49.96], [-6.67, 5.78, 50.16], [-9.09, 4.05, 50.08], [-2.72, 6.87, 49.81], [-7.57, 7.2, 49.66], [-5.19, 4.61, 48.17], [-2.65, 6.48, 48.11], [-10.21, 5.45, 48.0], [-7.75, 7.27, 47.92], [-5.43, 4.67, 46.46], [-10.25, 4.97, 46.34], [-3.95, 7.77, 46.1], [-6.37, 6.05, 45.98], [-2.44, 6.35, 46.08], [-6.34, 3.25, 46.0], [-1.01, 4.76, 45.97], [-7.77, 7.49, 45.88], [-3.77, 4.76, 45.65], [-9.28, 6.18, 45.43], [-2.25, 6.28, 43.98], [-7.75, 7.7, 43.75], [-3.75, 4.97, 43.52], [-5.04, 3.39, 43.41], [-5.2, 0.58, 43.34], [-9.09, 6.11, 43.35], [-5.22, 6.4, 43.34], [-7.57, 4.68, 43.27], [-6.78, 3.15, 43.03], [-6.13, 7.8, 42.88], [-3.66, 5.2, 41.53], [-6.82, 2.66, 41.36], [-8.75, 6.11, 41.34], [-6.41, 7.89, 41.17], [-3.94, 5.28, 39.81], [-8.79, 5.62, 39.67], [-7.99, 4.09, 39.43], [-4.86, 6.69, 39.36], [-6.48, 2.65, 39.35], [-4.87, 3.86, 39.36], [-10.53, 5.38, 39.29], [-6.32, 8.12, 39.17], [-2.32, 5.39, 38.94], [-7.83, 6.81, 38.72], [-6.29, 2.58, 37.27], [-6.3, 8.33, 37.04], [-2.28, 5.58, 36.82], [-3.61, 4.0, 36.65], [-9.24, 5.44, 36.68], [-7.69, 6.74, 36.71], [-3.71, 7.01, 36.87], [-6.14, 5.34, 36.67], [-5.37, 3.82, 36.32], [-4.63, 8.33, 36.24], [-2.24, 5.96, 34.85], [-5.53, 3.48, 34.62], [-7.52, 6.7, 34.76], [-4.78, 8.17, 34.52], [-2.4, 5.74, 33.13], [-7.41, 6.6, 33.03], [-6.33, 5.3, 32.58], [-3.5, 6.9, 32.44], [-5.1, 3.61, 32.62], [-3.11, 4.12, 32.89], [-9.1, 6.33, 32.46], [-4.72, 8.45, 32.52], [-6.54, 2.2, 31.86], [-6.74, 8.18, 32.49], [-9.18, 1.31, 50.61], [-9.27, 7.12, 50.32], [-10.69, 0.04, 50.14], [-0.98, 7.07, 50.36], [-1.15, 4.29, 50.15], [-5.05, 1.19, 49.96], [-1.17, 1.46, 50.16], [-3.6, 8.37, 50.08], [-8.22, 2.55, 49.81], [-2.08, 2.87, 49.66], [-10.68, 0.28, 48.17], [-8.14, 2.15, 48.11], [-4.71, 1.13, 48.0], [-2.26, 2.95, 47.92], [0.07, 0.35, 46.46], [-4.76, 0.64, 46.34], [-9.44, 3.44, 46.1], [-0.87, 1.73, 45.98], [-7.93, 2.02, 46.08], [-0.84, 7.57, 46.0], [-6.51, 0.44, 45.97], [-2.28, 3.16, 45.88], [-9.27, 0.44, 45.65], [-3.78, 1.86, 45.43], [-7.74, 1.95, 43.98], [-2.26, 3.38, 43.75], [-9.25, 0.65, 43.52], [-10.53, 7.71, 43.41], [-10.7, 4.91, 43.34], [-3.59, 1.79, 43.35], [-10.71, 2.07, 43.34], [-2.07, 0.35, 43.27], [-1.28, 7.47, 43.03], [-0.63, 3.48, 42.88], [-9.16, 0.88, 41.53], [-1.32, 6.98, 41.36], [-3.25, 1.79, 41.34], [-0.92, 3.57, 41.17], [-9.44, 0.96, 39.81], [-3.29, 1.29, 39.67], [-2.5, 8.41, 39.43], [-10.35, 2.37, 39.36], [-0.99, 6.98, 39.35], [-10.37, 8.18, 39.36], [-5.04, 1.05, 39.29], [-0.83, 3.79, 39.17], [-7.82, 1.07, 38.94], [-2.33, 2.49, 38.72], [-0.79, 6.91, 37.27], [-0.8, 4.01, 37.04], [-7.76, 1.26, 36.72], [-9.09, 8.35, 36.72], [-3.76, 1.17, 36.58], [-2.18, 2.41, 36.66], [-9.24, 2.65, 36.36], [-0.68, 1.0, 36.6], [-10.84, 8.14, 36.35], [-10.2, 4.09, 36.12], [-7.42, 1.31, 34.69], [-10.86, 7.7, 34.67], [-1.9, 2.42, 34.65], [-10.62, 4.34, 34.45], [-7.96, 1.66, 33.07], [-2.15, 1.9, 33.02], [-1.46, 0.31, 32.87], [-8.73, 3.22, 33.09], [-10.69, 7.74, 32.64], [-9.28, 0.58, 32.67], [-3.89, 1.63, 32.63], [-10.17, 4.57, 32.47], [-0.77, 5.93, 32.38], [-1.02, 2.75, 31.8]], "largest_force_eV_per_A": 0.089}, "notes_on_the_results": {"warnings": ["Si₃Ge's bare levels, and so the dipole, are those of its partly filled plane, and may be far from a real surface's. So may the line-up, where the crystals hardly bond.", "The crystals have begun to react or mix, and the values include that. These atoms have lost at least half of their shortest bonds to their own crystal, and are bonded to the other: 1 O of MgMoO₄ (from Mg to Si).", "Alone, the slab of Si₃Ge has rearranged, moving an atom of Si by 1.3 Å, much as in the joined cell. Its bare levels are that slab's, and the work is measured against it."]}, "run_times": ["structure search with the learned potential PET-MAD and D3 (260 atoms): 901 s on 16 vCPUs (Intel Xeon).", "r²SCAN+rVV10 potentials and edges of a bulk crystal in our DFT code, 2 runs (4 to 24 atoms): 4 to 17 s each on 16 vCPUs (AMD EPYC, Intel Xeon).", "HSE06 band edges of a bulk crystal in our DFT code (4 atoms): 7 s on 16 vCPUs (AMD EPYC).", "HSE06 band edges of a bulk crystal in our DFT code (24 atoms): 19 s on 60 vCPUs (AMD EPYC).", "r²SCAN+rVV10 relaxation of a slab in our DFT code, 3 runs (116 to 260 atoms): 136 to 1,523 s each on 16 vCPUs (AMD EPYC, Intel Xeon).", "r²SCAN+rVV10 single point of a slab in our DFT code, 3 runs (116 to 260 atoms): 44 to 648 s each on 16 vCPUs (AMD EPYC, Intel Xeon)."]}